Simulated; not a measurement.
{"film": "amorphous In–Ga–Zn oxide (In:Ga:Zn = 2:3:1)", "defect": "an oxygen vacancy", "series": "Oxygen vacancies in amorphous In–Ga–Zn oxide (In:Ga:Zn = 2:3:1), from site to site", "method": "Plane-wave PAW DFT in our DFT code, at the one k-point (¼, ¼, ¼) and at the film's own fixed lattice. r²SCAN found the structures, with the middle of a smooth cutoff at 330 eV in the searches and then at 540 eV. HSE06, DD-PBE0 and HISS are single points at those structures, at 510 eV. DD-PBE0 has 1/ε∞ = 0.282 of exact exchange, by the film's calculated ε∞, and HISS is a double range-separated hybrid. An even number of electrons was relaxed without spin, and then tested for a lower magnetic state in r²SCAN, but in the hybrids only at saddles with a narrow gap. \"HSE06, relaxed\" is no single point, but has each structure converged again in HSE06. At each charge DFT relaxed starting structures about the site, and for a full shell that stayed there a learned potential proposed more. The lowest form at the site was taken, which needn't be the lowest in the cell. Where hops were searched, it then settled, step by step, into any lower minimum that it reaches with its electrons kept, either over less than 0.2 eV or, if that minimum is no hop away, by a way no higher than its lowest hop. Values are for the settled form unless they say otherwise. A vacancy lies at that O site of the perfect film which is left over when all O are matched to those by the least movement, so it can move while trapped electrons stay on some of the same metals. An ionised one often settles at another site, and its main level then includes that move. Annealing, which wasn't done, would let an ionised one find lower sites and the glass close up further about it, and so raise its levels. A hop moves an O or H by over 1.5 Å to another site, or changes what an H is bonded to. It keeps any trapped electrons at every minimum and saddle on its way, and in r²SCAN has a barrier back of at least 0.15 eV. Its barrier is r²SCAN's highest saddle over the start, with no zero-point energy or correction for images. Where it has several, those within 0.1 eV of that one were tested too, and some lower ones, as where its prefactor is large. Its rate adds the waiting time over any of them that lengthens the wait by a quarter or more in some method. An untested one may still be the slowest. A rate is along that one way, and counts no time in any minimum but the start. A hop's end may fall further. A single hop may be undone, so these aren't the activation energies of diffusion. Climbing-image nudged elastic bands (NEBs) ran towards the likeliest neighbouring minima. A saddle was sought at each hump, and any that converged was relaxed down both sides, until saddles, or NEBs with no hump, joined the two ends, or a few rounds had run. The lowest hops found are given, with each sort of end in turn. Rates are from harmonic transition-state theory with quantum modes and no thermal expansion, times Skodje and Truhlar's tunnelling factor for a parabolic barrier. A prefactor is one saddle's rate divided by exp(−barrier/kT), so it includes the zero-point energy, which the barrier leaves out. Every method's rate has r²SCAN's prefactor, in which any other mode within 15 cm⁻¹ of zero counts as 15. The modes are the whole cell's, at the lower cutoff. Structures and charges are r²SCAN's. In, Ga and Zn count as bonded to O within 2.65, 2.35 and 2.5 Å, and to H within 2.45, 2.2 and 2.25. A bond to O is broken or made if it passes that by 0.15 Å on both sides. Coordinates are in Å from the O, the vacant site, the H or the middle of two H.", "film's_making": "The film is modelled by 8 cubic, periodic and stoichiometric cells of 174 atoms, with no surface and no hydrogen of their own. A learned potential cooled each from a melt, at 10 K/ps from 1,900 to 700 K, at no pressure. r²SCAN relaxed the cells to zero pressure, though a cube keeps a shear stress of about 1 GPa, and aged them: it put a vacancy (neutral, and +2) or a proton at each O, or a hydride beside each metal atom, relaxed, undid that and relaxed again, and kept any form that was over 0.04 eV lower with no O–O or metal–metal bond. A wider search can still find lower ones. A sputtered or ALD film isn't made so, and its structure may differ.", "known_errors": "At 34 sites r²SCAN's search was repeated with twice the effort and another seed. Of their 50 lowest barriers, 37 stayed within 0.05 eV. The rest moved by a median of 24%, and three several-fold, mostly as the defect began in another form. At the full cutoff and with opposite finite differences, 12 hops' r²SCAN prefactors moved by 0.08 of a decade (root mean square; 20%), but the harmonic approximation itself wasn't tested. Converged again in cells eight times as large, in r²SCAN at the lower cutoff, 61 barriers moved by 0.10 eV (root mean square; 12% of their mean), and most where the defect rearranges the film widely. Nine more had saddles whose filled level lay over r²SCAN's conduction edge or within 0.3 eV of it, and at least four of those ionised. Even with their electrons kept at the defect, the nine fell by 25% on average (17% in HSE06 at those structures), and two by over 75%. At the same structures, 31 r²SCAN barriers differed in VASP by 0.05 eV (root mean square; 6%). Against the RPA at the same structures, 36 barriers of defects with H were on average 12% lower in r²SCAN, and 7 to 8% in HSE06 and DD-PBE0, while HISS's scattered by 12%. For 24 of bare vacancies, the root mean square difference was 5% in HSE06 and DD-PBE0, 10% in r²SCAN and 14% in HISS. ", "lab_check": "We found no measured barrier or rate that is known to be this defect's, so these values are unchecked. Models of films' anneals and transistors' drift that were built on like calculations have missed their tests against measurements.", "cell": {"atoms": "In24 Ga36 Zn12 O102", "side_Å": 12.95, "film's_density_g/cm³": 5.81}, "site": "cell 5, site 122 (InGa2), an O that was chosen at random, apart from its cell's others", "charges": [{"charge": "+2", "start": {"vacant_O_site_in_the_perfect_film,_which_isn't_the_chosen_one": {"its_metals_(and_how_many_O_each_has)": "In at 2.10 Å (5 O), In at 2.10 Å (5 O), In at 2.22 Å (6 O), In at 2.24 Å (6 O)", "Bader_charge_e": -1.28, "electron's_potential_energy_over_the_mean_at_O_eV": -0.37}}, "search": "30 relaxations at neighbouring places, 53 NEBs and 60 saddles", "hops": [{"hop": "the vacancy moves", "saddles_on_the_way": 2, "at_the_highest": "a rearrangement on the way", "film's_change": {"furthest_move": "O by 1.64 Å", "move_over_0.5_Å": "3 O, 1 Ga and 1 Zn", "bonds_broken": "1 In–O and 1 Ga–O", "bonds_made": "3 In–O, 2 Ga–O and 1 Zn–O"}, "saddle": {"its_unstable_mode_moves_most": "O", "moving_O's_metals": "Ga at 1.81 Å (4 O), Ga at 1.86 Å (5 O)", "atoms_within_3.5_Å_of_the_moving_O_xyz": "O 0.00 0.00 0.00; Ga -0.88 -0.72 -1.41; Ga 0.59 1.77 0.01; O 2.45 1.08 -0.08; Ga 2.52 -0.63 -0.67; O -1.14 2.72 0.45; Ga -0.49 -1.05 2.78; O -2.46 -1.51 -0.86; O 0.71 2.49 -1.72; O -1.18 0.41 -2.86; O -0.13 -2.34 -2.10; O 1.25 -1.50 2.58; O 2.13 -2.44 -0.49; O -1.52 -2.25 1.91; O 1.73 1.39 2.51; Ga -2.87 -1.48 0.90", "imaginary_wavenumber_cm⁻¹": 84}, "end": {"metals_about_the_emptied_site": "In4"}, "end_over_the_start_eV": {"r²SCAN": -0.18, "HSE06": -0.21, "DD-PBE0": -0.23, "HISS": -0.23, "HSE06, relaxed": -0.21}, "barrier_eV": {"r²SCAN": 0.6, "HSE06": 0.6, "DD-PBE0": 0.61, "HISS": 0.65, "HSE06, relaxed": 0.59}, "barrier's_range_across_methods": {"eV": 0.06, "percent_of_their_mean": 10}, "repeats": [{"method": "Exact exchange with RPA correlation in our DFT code, on r²SCAN's orbitals, with a screening cutoff of 200 eV and at the same k-point and structures. The program warns of so coarse a mesh, but in one InGaZnO₄ cell a 2×2×2 one moved a level and two barriers by under 0.01 eV (about 1% of a barrier).", "barrier_eV": 0.61}], "zero-point_change_eV": 0.0, "other_saddles_that_slow_it": [{"over_r²SCAN's_highest_eV": {"r²SCAN": -0.04, "HSE06": -0.08, "DD-PBE0": -0.09, "HISS": -0.11}, "imaginary_wavenumber_cm⁻¹": 129, "zero-point_change_eV": 0.01, "prefactor_THz": {"100 °C": 1.3, "250 °C": 1.4, "400 °C": 1.4}}], "rates": {"100 °C": {"prefactor_THz": 5.0, "log10_of_the_rate_per_second": {"r²SCAN": 4.3, "HSE06": 4.4, "DD-PBE0": 4.4, "HISS": 3.8, "HSE06, relaxed": 4.6}, "range_in_decades": 0.8}, "250 °C": {"prefactor_THz": 5.3, "log10_of_the_rate_per_second": {"r²SCAN": 6.5, "HSE06": 6.7, "DD-PBE0": 6.7, "HISS": 6.3, "HSE06, relaxed": 6.8}, "range_in_decades": 0.5}, "400 °C": {"prefactor_THz": 5.4, "log10_of_the_rate_per_second": {"r²SCAN": 7.8, "HSE06": 7.9, "DD-PBE0": 7.9, "HISS": 7.7, "HSE06, relaxed": 8.0}, "range_in_decades": 0.4}}, "notes": ["Its rates count the other saddle given too, while the barrier and the prefactor beside them are those of r²SCAN's highest alone. A height over it is from single points at both saddles, as the search left them, with spin tested only at a narrow gap. Relaxed HSE06 takes HSE06's."]}, {"hop": "the vacancy moves", "saddles_on_the_way": 3, "at_the_highest": "a rearrangement on the way", "film's_change": {"furthest_move": "O by 1.98 Å", "move_over_0.5_Å": "5 O, 2 Ga and 2 Zn", "bonds_broken": "2 In–O, 3 Ga–O and 2 Zn–O", "bonds_made": "4 In–O, 4 Ga–O and 1 Zn–O"}, "saddle": {"its_unstable_mode_moves_most": "Ga", "moving_O's_metals": "Ga at 1.94 Å (6 O), In at 2.19 Å (5 O), In at 2.47 Å (6 O)", "atoms_within_3.5_Å_of_the_moving_O_xyz": "O 0.00 0.00 0.00; Ga 1.66 -0.70 -0.73; In -2.11 -0.62 -0.05; Ga 0.85 -0.42 2.17; In -0.15 1.77 -1.71; O -2.13 0.76 1.61; O 1.40 0.20 -2.41; O 2.54 1.23 -0.23; O 2.39 -1.03 1.43; In -0.91 2.36 1.58; O 0.75 1.39 2.54; O 1.28 -2.53 -1.20; O 0.36 3.13 0.14; O -0.25 -1.81 2.63; Zn 2.12 2.59 1.00", "imaginary_wavenumber_cm⁻¹": 155}, "end": {"metals_about_the_emptied_site": "In3Zn"}, "end_over_the_start_eV": {"r²SCAN": 0.6, "HSE06": 0.63, "DD-PBE0": 0.64, "HISS": 0.69, "HSE06, relaxed": 0.63}, "barrier_eV": {"r²SCAN": 0.78, "HSE06": 0.87, "DD-PBE0": 0.91, "HISS": 1.1, "HSE06, relaxed": 0.86}, "barrier's_range_across_methods": {"eV": 0.32, "percent_of_their_mean": 35}, "zero-point_change_eV": -0.05, "other_saddles_that_slow_it": [{"over_r²SCAN's_highest_eV": {"r²SCAN": -0.03, "HSE06": -0.1, "DD-PBE0": -0.12, "HISS": -0.23}, "imaginary_wavenumber_cm⁻¹": 55, "zero-point_change_eV": 0.01, "prefactor_THz": {"100 °C": 0.9, "250 °C": 0.96, "400 °C": 0.98}}], "rates": {"100 °C": {"prefactor_THz": 20.0, "log10_of_the_rate_per_second": {"r²SCAN": 1.8, "HSE06": 1.2, "DD-PBE0": 0.8, "HISS": -1.6, "HSE06, relaxed": 1.3}, "range_in_decades": 3.3}, "250 °C": {"prefactor_THz": 16.0, "log10_of_the_rate_per_second": {"r²SCAN": 4.7, "HSE06": 4.3, "DD-PBE0": 4.1, "HISS": 2.6, "HSE06, relaxed": 4.4}, "range_in_decades": 2.1}, "400 °C": {"prefactor_THz": 14.0, "log10_of_the_rate_per_second": {"r²SCAN": 6.3, "HSE06": 6.1, "DD-PBE0": 5.9, "HISS": 4.8, "HSE06, relaxed": 6.1}, "range_in_decades": 1.5}}, "notes": ["Its rates count the other saddle given too, while the barrier and the prefactor beside them are those of r²SCAN's highest alone. A height over it is from single points at both saddles, as the search left them, with spin tested only at a narrow gap. Relaxed HSE06 takes HSE06's."]}, {"hop": "the vacancy moves", "saddles_on_the_way": 2, "at_the_highest": "a rearrangement on the way", "film's_change": {"furthest_move": "O by 2.07 Å", "move_over_0.5_Å": "8 O, 1 Ga, 2 In and 1 Zn", "bonds_broken": "2 Ga–O and 2 Zn–O", "bonds_made": "7 In–O and 1 Ga–O"}, "saddle": {"its_unstable_mode_moves_most": "Ga", "moving_O's_metals": "Ga at 1.89 Å (5 O), In at 2.07 Å (5 O), Ga at 2.35 Å (5 O)", "atoms_within_3.5_Å_of_the_moving_O_xyz": "O 0.00 0.00 0.00; Ga -1.66 0.58 -0.68; In -0.03 0.79 1.91; Ga 1.76 -1.53 -0.28; O 0.40 -2.66 0.15; O -1.88 1.59 1.12; Zn -1.02 -2.34 -1.18; O 2.01 -0.71 -1.88; O -2.00 -0.75 -2.01; O -0.16 -1.13 2.86; O 2.70 -0.87 1.28; O -1.63 2.01 -1.81; O 0.60 2.90 1.53; O 1.53 2.37 -1.77; Ga 0.14 -2.73 1.97", "imaginary_wavenumber_cm⁻¹": 105}, "end": {"metals_about_the_emptied_site": "Ga3"}, "end_over_the_start_eV": {"r²SCAN": 0.36, "HSE06": 0.35, "DD-PBE0": 0.3, "HISS": 0.17, "HSE06, relaxed": 0.36}, "barrier_eV": {"r²SCAN": 0.81, "HSE06": 0.87, "DD-PBE0": 0.86, "HISS": 0.86, "HSE06, relaxed": 0.88}, "barrier's_range_across_methods": {"eV": 0.07, "percent_of_their_mean": 8}, "zero-point_change_eV": -0.01, "rates": {"100 °C": {"prefactor_THz": 8.3, "log10_of_the_rate_per_second": {"r²SCAN": 2.0, "HSE06": 1.1, "DD-PBE0": 1.3, "HISS": 1.2, "HSE06, relaxed": 1.0}, "range_in_decades": 1.0}, "250 °C": {"prefactor_THz": 8.4, "log10_of_the_rate_per_second": {"r²SCAN": 5.1, "HSE06": 4.5, "DD-PBE0": 4.6, "HISS": 4.6, "HSE06, relaxed": 4.4}, "range_in_decades": 0.7}, "400 °C": {"prefactor_THz": 8.4, "log10_of_the_rate_per_second": {"r²SCAN": 6.9, "HSE06": 6.4, "DD-PBE0": 6.5, "HISS": 6.5, "HSE06, relaxed": 6.3}, "range_in_decades": 0.5}}}]}, {"charge": "0", "start": {"vacant_O_site_in_the_perfect_film": {"its_metals_(and_how_many_O_each_has)": "Ga at 1.86 Å (4 O), Ga at 1.87 Å (4 O), In at 2.30 Å (6 O)", "Bader_charge_e": -1.32, "electron's_potential_energy_over_the_mean_at_O_eV": -0.19}, "trapped_electrons": {"of_the_highest_filled_level": "Ga with 3 O has 17% (and gains 0.64 e), Ga with 3 O has 16% (and gains 0.60 e)", "closest_of_those_metals": "Ga–Ga at 2.44 Å, against 2.92 in the perfect film"}}, "search": "13 relaxations at neighbouring places, 20 NEBs and 17 saddles", "ionising": "It can give electrons to the conduction band. In r²SCAN the lowest such way found has its top 0.63 eV over the start. That is only an upper bound, and has no rate, since the band lies well over its true edge at this k-point. That way is lower than any hop that was found at this charge, so in r²SCAN it would probably ionise first.", "hops": [{"hop": "the vacancy moves", "saddles_on_the_way": 1, "film's_change": {"furthest_move": "O by 3.12 Å", "move_over_0.5_Å": "3 O, 1 In and 1 Zn", "bonds_broken": "5 In–O and 1 Zn–O", "bonds_made": "3 Ga–O and 1 Zn–O"}, "saddle": {"its_unstable_mode_moves_most": "O", "moving_O's_metals": "In at 2.15 Å (5 O), Ga at 2.19 Å (4 O), In at 2.24 Å (6 O), In at 2.42 Å (5 O)", "atoms_within_3.5_Å_of_the_moving_O_xyz": "O 0.00 0.00 0.00; In -1.95 -0.90 0.02; Ga 1.25 -0.77 1.63; In 0.09 1.52 -1.64; In -0.66 1.72 1.58; Ga 2.06 -1.25 -0.81; O -1.78 0.02 2.05; O 1.13 0.90 2.51; O 0.62 2.85 0.24; O 1.78 -0.23 -2.32; O 2.82 0.86 -0.09; O 0.29 -2.10 2.53; Zn 2.32 2.26 1.09", "imaginary_wavenumber_cm⁻¹": 263}, "end": {"trapped_electrons": {"of_the_highest_filled_level": "In with 3 O has 21% (and gains 0.71 e), In with 4 O has 8% (and gains 0.27 e)", "closest_of_those_metals": "In–In at 3.15 Å, against 3.54 in the perfect film"}, "metals_about_the_emptied_site": "In4"}, "end_over_the_start_eV": {"r²SCAN": -0.29, "HSE06": -0.33, "DD-PBE0": -0.29, "HISS": -0.12, "HSE06, relaxed": -0.34}, "barrier_eV": {"r²SCAN": 1.03, "HSE06": 1.3, "DD-PBE0": 1.51, "HISS": 2.04, "HSE06, relaxed": 1.3}, "barrier's_range_across_methods": {"eV": 1.01, "percent_of_their_mean": 70}, "repeats": [{"method": "Exact exchange with RPA correlation in our DFT code, on r²SCAN's orbitals, with a screening cutoff of 200 eV and at the same k-point and structures. The program warns of so coarse a mesh, but in one InGaZnO₄ cell a 2×2×2 one moved a level and two barriers by under 0.01 eV (about 1% of a barrier).", "barrier_eV": 1.46}], "zero-point_change_eV": -0.13, "rates": {"100 °C": {"prefactor_THz": 3200.0, "log10_of_the_rate_per_second": {"DD-PBE0": -4.9, "HISS": -12.1, "HSE06, relaxed": -2.1}, "range_in_decades": 10.0}, "250 °C": {"prefactor_THz": 1800.0, "log10_of_the_rate_per_second": {"DD-PBE0": 0.7, "HISS": -4.4, "HSE06, relaxed": 2.7}, "range_in_decades": 7.1}, "400 °C": {"prefactor_THz": 1500.0, "log10_of_the_rate_per_second": {"DD-PBE0": 3.9, "HISS": -0.1, "HSE06, relaxed": 5.4}, "range_in_decades": 5.5}}, "notes": ["At the saddle, in r²SCAN and HSE06, the highest filled level lies over the conduction edge or within 0.3 eV of it, so in a larger cell the band may take its electrons.", "At the saddle, in DD-PBE0 and HISS, two electrons are unpaired, though the structure was found without spin.", "Its prefactor is unusually large, as the modes are much softer at the saddle. The harmonic rate may be too high."]}], "notes": ["Its first way out only rearranged the O about it, while its electrons stayed on the same two metals. The search went on past such minima, and counted them as its own site."]}], "note_on_the_runs": "A run of rough relaxations has up to four, with the time of all and the steps of the longest.", "run_times": ["rough r²SCAN relaxations of a search, in our DFT code, 15 runs (173 atoms): 110 to 2,894 s each on 4 vCPUs (AMD EPYC, Intel Xeon).", "rough r²SCAN bands, with their saddles and descents, in our DFT code, 69 runs (173 atoms): 259 to 8,441 s each on 4 vCPUs (AMD EPYC, Intel Xeon).", "r²SCAN saddle search and single point, in our DFT code, 4 runs (173 atoms): 217 to 997 s each on 8 vCPUs (AMD EPYC, Intel Xeon).", "single points in HSE06, DD-PBE0, HISS, with the search for lower states, in our DFT code, 8 runs (173 atoms): 42 to 302 s each on one H100.", "HSE06 saddle search and single point, in our DFT code, 4 runs (173 atoms): 30 to 45 s each on one H100.", "r²SCAN relaxation and single point, in our DFT code, 3 runs (173 atoms): 482 to 846 s each on 8 vCPUs (Intel Xeon).", "HSE06 relaxation and single point, in our DFT code, 4 runs (173 atoms): 24 to 40 s each on one H100.", "the whole cell's rough r²SCAN force constants, by finite differences, in our DFT code, 8 runs (173 atoms): 172 to 250 s each on one H100.", "single point with r²SCAN, then the RPA, in our DFT code, 4 runs (173 atoms): 94 to 105 s each on one H100.", "rough r²SCAN bands, with their saddles and descents, in our DFT code, 4 runs (173 atoms): 126 to 1,113 s each on 8 vCPUs (AMD EPYC 9755).", "r²SCAN saddle search and single point, in our DFT code (173 atoms): 17 s on one H100.", "r²SCAN relaxation and single point, in our DFT code (173 atoms): 14 s on one H100.", "single points in r²SCAN, HSE06, DD-PBE0, HISS, with the search for lower states, in our DFT code, 4 runs (173 atoms): 41 to 51 s each on one H100."]}